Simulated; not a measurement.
{"material": "P4/nmm HfSiS(001) on Fm-3m PbS(110)", "family": "metals on semiconductors and insulators", "design": {"substrate": "PbS", "film": "HfSiS", "fit": 1}, "method": "One abrupt interface between two stoichiometric slabs in vacuum, at 0 K, with the film strained to the substrate. Indices are on the axes of each space group's standard setting. Each crystal was relaxed beforehand in r²SCAN+rVV10 in VASP. The learned potential PET-MAD ranked its faces and endings, and with D3 chose the arrangement, and but for magnetic metals and some other magnets set the film's thinning and inner displacements and each slab's far face, which DFT holds as they are. r²SCAN+rVV10 in our DFT code (PAW, 480 eV, dipole correction) relaxed up to 6 Å on each side of the interface, and the same atoms of each slab alone, for up to three pairs of endings. The values are those of the pair with the highest work of separation less the cost of its two cuts, which is the potential's less what the bare slabs gain in DFT. Band edges are those of the unstrained bulk crystals in HSE06, plus any spin–orbit shift, lined up by the atoms' potentials in each slab's middle, and followed to the interface along any field there. The spin–orbit shifts of PbS are HSE06's own, on that build. They're how far the whole zone's edges move, against the mean potential, when the coupling is turned on.", "check_against_measurements": {"summary": "The barriers were compared with published measurements on 249 pairs, whatever face was measured and with a pair's two barriers related by its measured gap, and were 0.45 eV off for electrons and 0.53 for holes (root mean square), with the largest misses on wide gaps. Their differences between two substrates under one metal beat predicting none, though for electrons only narrowly without the gaps of over 5 eV, but those between two metals on one substrate didn't: they were 0.44 eV off against 0.38, though 70% of those measured at 0.2 eV or more had the right sign. The works were compared with those of 62 pairs, mostly from liquid drops on ceramics or glass and then raised by 28% (the median by which the solid metals' calculated surface energies exceed their liquids' measured surface tensions), and were 0.76 J/m² too high on average, most of all on nitrides, SiC and diamond, and their differences were worse than predicting none (1.04 against 0.54 J/m²). The dipole is unchecked. Where two metals' barriers were calculated to differ by 0.65 eV or more, the measured difference was typically a third of that, so a ranking of metals is the calculation's, and may not hold in real contacts. The 25 electron barriers that were calculated at 0.6 eV or less, with 1.5 eV or more for holes, were 0.5 eV too low on average. About a fifth of the library was added after this comparison: most of its magnets, ordered alloys and semimetals, every crystal of over 24 atoms, and those with Pr, Nd or a noble gas. Eleven electron barriers with those metals, seven of them Cr's, were then 0.77 eV off, or 0.43 without Cr on BN, which was 2.2 eV too low. Three more were stopped unfinished.", "properties": {"electron barrier": {"bar": "missed, with an error in a change of substrate of 0.63 eV, against a bar of 0.40 and 1.31 for predicting no change", "least_change_taken_as_resolved": "0.65 eV"}, "hole barrier": {"bar": "missed, with an error in a change of substrate of 0.80 eV, against a bar of 0.40 and 1.71 for predicting no change", "least_change_taken_as_resolved": "0.8 eV"}}, "failed": {"a barrier's change between two metals on one substrate": "an error of 0.44 eV, against a bar of 0.40 and 0.38 for predicting no change", "work of separation": "an error in a change of 1.04 J/m², against a bar of 0.45 and 0.54 for predicting no change"}}, "known_limit": "Against measurements of liquid metals on crystals with a gap, this method's works of separation did worse than predicting no change. They are those of ideal, clean faces, and can be many times the measured ones, above all on diamond, SiC and nitrides. Our DFT code often warns that a k-mesh, which is shifted off Γ, lacks the crystal's symmetry. For 107 bulk crystals with that warning, the HSE06 gaps were within 0.1 eV of VASP's. Its effect on the slabs is untested.", "warnings": ["Nothing tests how far the two crystals would react in time, or whether this interface could be grown. Other faces, endings or oxygen contents can give very different values."], "caution": "Some of these results are doubtful; see the notes after them.", "substrate": {"formula": "PbS", "space_group": "Fm-3m", "lattice_lengths_A": [5.944, 5.944, 5.944], "face": "(110)", "cells_in_the_ending": 1, "outer_planes_before_relaxing": "PbS, PbS at 2.1 Å", "on_the_relaxed_bare_face": "each element's outermost atom lies at a depth of 0.0 Å for Pb and 0.1 Å for S", "hse06_gap_eV": 0.3, "r2scan_rvv10_gap_without_spin_orbit_coupling_eV": 0.59, "spin_orbit_coupling_included": true, "bare_ionisation_energy_eV": 4.57, "bare_electron_affinity_eV": 4.26}, "film": {"formula": "HfSiS", "space_group": "P4/nmm", "lattice_lengths_A": [3.515, 3.515, 7.999], "face": "(001)", "cells_in_the_ending": 1, "outer_planes_before_relaxing": "S, Hf at 0.9 Å", "on_the_relaxed_bare_face": "each element's outermost atom lies at a depth of 0.0 Å for S, 1.0 Å for Hf and 3.1 Å for Si", "note": "The lattice lengths are the unstrained crystal's, and the bare levels the strained film's.", "bare_work_function_eV": 4.76}, "fit": "6 cells of HfSiS(001) on 3 of PbS(110), with [100] along [1-1-2], in 75.0 Å² and 138 atoms; the film is strained by +3.6% and −2.4% in the plane and −0.2% along its normal", "values": {"electron_barrier_eV": 0.24, "hole_barrier_eV": 0.06, "work_of_separation_J_per_m2": 0.35, "shortest_distance_across_A": 3.18, "interface_dipole_eV": 0.26}, "standard_errors": {"electron_barrier_eV": 0.2, "hole_barrier_eV": 0.2, "interface_dipole_eV": 0.2}, "definitions": {"electron_barrier_eV": "The substrate's conduction edge less the Fermi level.", "hole_barrier_eV": "The Fermi level less the substrate's valence edge.", "work_of_separation_J_per_m2": "The energy to part the interface into two relaxed slabs, with the film still strained.", "shortest_distance_across_A": "The shortest distance between an atom of the substrate and one of the film.", "interface_dipole_eV": "How far joining raises the film's levels against the substrate's, from where a common vacuum level puts them.", "standard_errors": "Rough allowances for tied endings, a field in a slab, charge in r²SCAN's bands or a semimetal's gap on the k-mesh. They aren't statistical, and leave out the method's own error."}, "search": ["the learned potential PET-MAD, with D3's dispersion, relaxed 32 placings, and has a work of separation of 0.36 J/m² for this one", "PbS ends, before relaxing and in one cell of its face, in PbS, PbS at 2.1 Å", "HfSiS ends, before relaxing and in one cell of its face, in S, Hf at 0.9 Å"], "other_endings": [], "bonding": "shortest distance across 3.18 Å (S–Pb, the film's atom first); contacts within 1.17 times their covalent radii and 0.7 Å of both atoms' shortest: none", "structure": {"cell_A": [[4.203, 5.944, 0.0], [-8.407, 5.944, 0.0], [0.0, 0.0, 51.2]], "symbols": "Pb S Pb S Pb S Pb S Pb S Pb S Pb S Pb S Pb S Pb S Pb S Pb S Pb S Pb S Pb S Pb S Pb S Pb S Pb S Pb S Pb S Pb S Pb S Pb S Pb S Pb S Pb S Pb S Pb S Pb S Pb S Pb S Pb S S Hf Si Si Hf S S Hf Si Si Hf S S Hf Si Si Hf S S Hf Si Si Hf S S Hf Si Si Hf S S Hf Si Si Hf S S Hf Si Si Hf S S Hf Si Si Hf S S Hf Si Si Hf S S Hf Si Si Hf S S Hf Si Si Hf S S Hf Si Si Hf S", "substrate_atoms": 66, "positions_from_the_learned_potential_A": [[-4.2, 6.17, 6.59], [-4.21, 8.83, 6.67], [-2.1, 8.96, 8.51], [-2.1, 5.98, 8.44], [-4.2, 6.03, 10.81], [-4.2, 8.81, 10.84], [-2.1, 8.92, 12.84], [-2.1, 5.94, 12.84], [-4.2, 5.94, 14.94], [-4.2, 8.92, 14.94], [-2.1, 8.92, 17.04], [-2.1, 5.94, 17.04], [-4.2, 5.94, 19.14], [-4.2, 8.92, 19.14], [-2.1, 8.92, 21.24], [-2.1, 5.94, 21.24], [-4.2, 6.03, 23.3], [-4.21, 8.81, 23.23], [-2.07, 8.99, 25.57], [-2.15, 6.01, 25.59], [-4.17, 6.23, 27.53], [-4.18, 8.93, 27.37], [0.0, 0.22, 6.59], [-0.0, 2.88, 6.67], [2.1, 3.02, 8.51], [-6.3, 5.98, 8.44], [-0.0, 0.08, 10.81], [0.0, 2.87, 10.84], [2.1, 2.97, 12.84], [-6.3, 5.94, 12.84], [0.0, 0.0, 14.94], [-0.0, 2.97, 14.94], [-6.3, 8.92, 17.04], [-6.3, 5.94, 17.04], [0.0, 0.0, 19.14], [-0.0, 2.97, 19.14], [2.1, 2.97, 21.24], [-6.3, 5.94, 21.24], [-0.01, 0.09, 23.3], [-0.01, 2.87, 23.24], [2.09, 3.04, 25.58], [-6.27, 6.03, 25.63], [0.01, 0.21, 27.46], [0.02, 2.92, 27.49], [0.0, 6.17, 6.59], [-0.0, 8.83, 6.67], [-2.1, 3.02, 8.51], [2.1, 5.98, 8.44], [-0.0, 6.03, 10.81], [0.0, 8.81, 10.84], [-2.1, 2.97, 12.84], [2.1, 5.94, 12.84], [-0.0, 5.94, 14.94], [-4.2, 2.97, 14.94], [-2.1, 2.97, 17.04], [2.1, 5.94, 17.04], [-0.0, 5.94, 19.14], [-4.2, 2.97, 19.14], [-2.1, 2.97, 21.24], [2.1, 5.94, 21.24], [0.01, 6.02, 23.29], [0.02, 8.81, 23.23], [-2.12, 3.02, 25.63], [2.11, 6.02, 25.5], [0.01, 6.08, 27.41], [-0.03, 8.81, 27.45], [-0.54, 8.0, 44.61], [-0.19, 5.53, 43.64], [-1.59, 6.52, 41.52], [0.86, 7.01, 41.54], [-0.54, 8.0, 39.41], [-0.19, 5.52, 38.53], [-0.54, 8.0, 36.6], [-0.19, 5.52, 35.72], [-1.59, 6.52, 33.58], [0.85, 7.02, 33.61], [-0.53, 8.02, 31.47], [-0.2, 5.55, 30.52], [2.26, 6.02, 44.61], [-5.79, 9.49, 43.64], [1.21, 4.53, 41.52], [-4.74, 10.98, 41.54], [2.26, 6.02, 39.41], [-5.8, 9.49, 38.53], [2.26, 6.02, 36.6], [-5.8, 9.49, 35.72], [1.21, 4.54, 33.58], [-4.75, 10.97, 33.61], [2.26, 6.02, 31.5], [-5.8, 9.5, 30.51], [-3.34, 9.99, 44.61], [-2.99, 7.51, 43.64], [-4.4, 8.5, 41.52], [-1.94, 8.99, 41.54], [-3.34, 9.98, 39.41], [-2.99, 7.51, 38.53], [-3.35, 9.98, 36.6], [-2.99, 7.51, 35.72], [-4.4, 8.5, 33.58], [-1.95, 8.99, 33.6], [-3.35, 9.97, 31.48], [-2.99, 7.48, 30.5], [-2.64, 5.03, 44.61], [-2.29, 2.55, 43.64], [-3.7, 3.54, 41.52], [-1.24, 4.04, 41.54], [-2.64, 5.03, 39.41], [-2.29, 2.55, 38.53], [-2.64, 5.03, 36.6], [-2.29, 2.55, 35.72], [-3.7, 3.54, 33.58], [-1.24, 4.04, 33.6], [-2.65, 5.02, 31.49], [-2.29, 2.54, 30.51], [0.16, 3.05, 44.61], [-7.9, 6.52, 43.64], [-0.89, 1.56, 41.52], [-6.85, 8.0, 41.54], [0.16, 3.05, 39.41], [-7.9, 6.52, 38.53], [0.16, 3.05, 36.6], [-7.9, 6.52, 35.72], [-0.89, 1.56, 33.58], [-6.85, 8.01, 33.6], [0.16, 3.05, 31.46], [-7.89, 6.5, 30.52], [-5.44, 7.01, 44.61], [-5.09, 4.54, 43.64], [-6.5, 5.53, 41.52], [-4.04, 6.02, 41.54], [-5.45, 7.01, 39.41], [-5.1, 4.53, 38.53], [-5.45, 7.01, 36.6], [-5.1, 4.53, 35.72], [-6.5, 5.53, 33.58], [-4.05, 6.02, 33.61], [-5.44, 7.02, 31.5], [-5.11, 4.57, 30.51]], "relaxed_positions_A": [[-4.2, 6.17, 6.59], [-4.21, 8.83, 6.67], [-2.1, 8.96, 8.51], [-2.1, 5.98, 8.44], [-4.2, 6.03, 10.81], [-4.2, 8.81, 10.84], [-2.1, 8.92, 12.84], [-2.1, 5.94, 12.84], [-4.2, 5.94, 14.94], [-4.2, 8.92, 14.94], [-2.1, 8.92, 17.04], [-2.1, 5.94, 17.04], [-4.2, 5.94, 19.14], [-4.2, 8.92, 19.14], [-2.1, 8.92, 21.24], [-2.1, 5.94, 21.24], [-4.2, 6.03, 23.26], [-4.22, 8.83, 23.25], [-2.08, 9.01, 25.54], [-2.14, 6.0, 25.56], [-4.17, 6.22, 27.46], [-4.17, 8.92, 27.37], [0.0, 0.22, 6.59], [-0.0, 2.88, 6.67], [2.1, 3.02, 8.51], [-6.3, 5.98, 8.44], [-0.0, 0.08, 10.81], [0.0, 2.87, 10.84], [2.1, 2.97, 12.84], [-6.3, 5.94, 12.84], [0.0, 0.0, 14.94], [0.0, 2.97, 14.94], [-6.3, 8.92, 17.04], [-6.3, 5.94, 17.04], [0.0, 0.0, 19.14], [0.0, 2.97, 19.14], [2.1, 2.97, 21.24], [-6.3, 5.94, 21.24], [-0.0, 0.1, 23.26], [-0.01, 2.89, 23.26], [2.09, 3.06, 25.57], [-6.28, 6.02, 25.63], [-0.02, 0.2, 27.41], [0.02, 2.93, 27.53], [0.0, 6.17, 6.59], [-0.0, 8.83, 6.67], [-2.1, 3.02, 8.51], [2.1, 5.98, 8.44], [-0.0, 6.03, 10.81], [0.0, 8.81, 10.84], [-2.1, 2.97, 12.84], [2.1, 5.94, 12.84], [0.0, 5.94, 14.94], [-4.2, 2.97, 14.94], [-2.1, 2.97, 17.04], [2.1, 5.94, 17.04], [0.0, 5.94, 19.14], [-4.2, 2.97, 19.14], [-2.1, 2.97, 21.24], [2.1, 5.94, 21.24], [0.01, 6.03, 23.26], [0.03, 8.83, 23.25], [-2.11, 3.04, 25.62], [2.11, 6.01, 25.47], [0.02, 6.12, 27.35], [-0.04, 8.83, 27.45], [-0.54, 8.01, 44.64], [-0.19, 5.53, 43.68], [-1.6, 6.52, 41.55], [0.86, 7.02, 41.58], [-0.54, 8.0, 39.44], [-0.19, 5.53, 38.56], [-0.54, 8.01, 36.64], [-0.19, 5.53, 35.76], [-1.59, 6.52, 33.59], [0.85, 7.02, 33.61], [-0.54, 8.02, 31.46], [-0.2, 5.54, 30.52], [2.26, 6.03, 44.64], [-5.8, 9.49, 43.68], [1.21, 4.54, 41.55], [-4.74, 10.98, 41.58], [2.26, 6.02, 39.44], [-5.8, 9.49, 38.56], [2.26, 6.02, 36.64], [-5.8, 9.49, 35.76], [1.21, 4.54, 33.59], [-4.74, 10.98, 33.61], [2.26, 6.02, 31.49], [-5.8, 9.51, 30.49], [-3.34, 9.99, 44.64], [-2.99, 7.51, 43.68], [-4.4, 8.5, 41.55], [-1.94, 9.0, 41.58], [-3.35, 9.99, 39.44], [-3.0, 7.51, 38.56], [-3.35, 9.99, 36.64], [-3.0, 7.51, 35.76], [-4.4, 8.5, 33.6], [-1.94, 8.99, 33.61], [-3.35, 9.98, 31.47], [-2.99, 7.48, 30.49], [-2.64, 5.04, 44.64], [-2.29, 2.56, 43.68], [-3.7, 3.55, 41.55], [-1.24, 4.05, 41.58], [-2.64, 5.03, 39.44], [-2.29, 2.56, 38.56], [-2.65, 5.03, 36.64], [-2.29, 2.56, 35.76], [-3.7, 3.55, 33.6], [-1.24, 4.04, 33.61], [-2.66, 5.02, 31.48], [-2.29, 2.54, 30.49], [0.16, 3.05, 44.64], [-7.9, 6.52, 43.68], [-0.89, 1.57, 41.55], [-6.85, 8.01, 41.58], [0.16, 3.05, 39.44], [-7.9, 6.52, 38.56], [0.16, 3.05, 36.64], [-7.9, 6.52, 35.76], [-0.89, 1.57, 33.59], [-6.85, 8.01, 33.61], [0.16, 3.05, 31.44], [-7.88, 6.51, 30.52], [-5.45, 7.02, 44.64], [-5.09, 4.54, 43.68], [-6.5, 5.53, 41.55], [-4.04, 6.03, 41.58], [-5.45, 7.01, 39.44], [-5.1, 4.54, 38.56], [-5.45, 7.01, 36.64], [-5.1, 4.54, 35.76], [-6.5, 5.53, 33.6], [-4.05, 6.02, 33.62], [-5.44, 7.02, 31.49], [-5.11, 4.56, 30.5]], "largest_force_eV_per_A": 0.009}, "notes_on_the_results": {"warnings": ["Spin–orbit coupling may close or invert PbS's gap, so its edges may be out by a few tenths of an eV.", "The Fermi level has reached r²SCAN's own valence band, whose carriers hold it back, so the barriers are less sure. The edges are read just behind the relaxed atoms.", "HfSiS has few states at its Fermi level, which its faces, strain or doping can therefore move, and it's calculated without spin–orbit coupling.", "The comparison with measurements had no search of the whole zone, and took every spin–orbit shift from r²SCAN, so it doesn't test how the edges of PbS are found here."]}, "run_times": ["structure search with the learned potential PET-MAD and D3 (138 atoms): 191 s on 16 vCPUs (Intel Xeon).", "r²SCAN+rVV10 potentials and edges of a bulk crystal in our DFT code (2 atoms): 5 s on 16 vCPUs (AMD EPYC).", "HSE06 band edges of a bulk crystal in our DFT code (2 atoms): 8 s on 16 vCPUs (AMD EPYC).", "r²SCAN+rVV10 relaxation of a slab in our DFT code, 3 runs (66 to 138 atoms): 98 to 362 s each on 16 vCPUs (Intel Xeon).", "r²SCAN+rVV10 single point of a slab in our DFT code (138 atoms): 640 s on 60 vCPUs (Intel Xeon).", "r²SCAN+rVV10 single point of a slab in our DFT code, 2 runs (66 to 72 atoms): 266 to 431 s each on 16 vCPUs (Intel Xeon).", "HSE06 band edges of PbS, at listed points and over the zone, in our DFT code (2 atoms): 9 s on 16 vCPUs (AMD EPYC).", "HSE06 band edges of PbS over the zone, without and with spin–orbit coupling, each started from r²SCAN, in our DFT code (2 atoms): 54 s on 16 vCPUs (Intel Xeon)."]}